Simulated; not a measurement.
{"title": "Diffusion of Ru through TaSi₂, as an interstitial", "series": ["Guests in TaSi₂, between the sites", "Ru in silicides, between the sites"], "method": "Plane-wave PAW DFT in our DFT code, in a neutral periodic cell of the ideal crystal, of fixed size, at 0 K, with no zero-point energy or spin–orbit coupling. The learned potential PET-OMat-S 1.0 proposed starting structures, and gives none of the values. r²SCAN relaxed them with quicker settings: a 2×2×2 k-mesh, a smearing of 0.2 eV, coarser grids, larger cores for a host's late metals, and plane waves that fade out around 390 eV. r²SCAN's energies are single points at those structures, on a 5×5×5 mesh (interpolated from a coarser one) with that cutoff at 450 eV and a search for lower electronic and magnetic states, and are extrapolated from a smearing of 0.1 eV to none. PBEsol, RPBE and optB86b-vdW gave single points on the coarse mesh, with spin only where r²SCAN has moments and with those structures stretched to each one's own lattice, and take r²SCAN's correction for the mesh. Tantalum has 13 valence electrons.", "search": "The potential found 6 forms and tried 34 paths between them. r²SCAN then made 11 relaxations, screened the saddles that could matter by single points, and made 3 climbing-image elastic bands, from bent starts. No saddle's vibrations were calculated. The search lets the guest push out a host atom that stays near, but adds no other defect to the ideal crystal. This is diffusion through the perfect lattice, while in a real film grain boundaries are often much faster.", "definitions": "The migration barrier is the highest saddle of the lowest path found on which the guest can travel without end, over the defect's lowest form. The highest saddle over the guest's own element is the solution energy plus the barrier. The guest comes from hexagonal close-packed Ru. A relaxation volume is by how much the defect would swell the crystal at a fixed shape (which the bulk modulus also assumes), and directions are on the conventional cell's three axes.", "known_errors": "Interstitials' barriers in compounds haven't been checked against measurements. In tests, a final mesh 1.6 times as dense moved 9 barriers by 0.01 eV on average (0.4% of their size, and 0.03 eV at most), and 21 vacancies' formation energies by 0.03 eV on average (1.4% of their size, and 0.13 eV at most). Cells of twice the size moved 14 barriers by 0.09 eV on average (3.0% of their size, and 0.39 eV at most), and 12 vacancies' formation energies by 0.07 eV on average (2.3% of their size, and 0.29 eV at most). VASP in our DFT code's place moved 7 barriers by 0.01 eV on average (0.3% of their size, and 0.02 eV at most), and 4 vacancies' formation energies by 0.01 eV on average (0.3% of their size, and 0.02 eV at most). The search can miss a lower path or form. Of 53 routes that a test searched again, twice as hard and with other potentials, 4 ended with a saddle or a resting form over 0.1 eV lower, and 2 with one that much higher, by up to 23% of the barrier. ", "host": {"name": "TaSi₂", "structure": "CrSi₂ type", "space_group": "P6_222 (180)", "r²SCAN lattice constants, Å": [4.777, 4.777, 6.556], "r²SCAN bulk modulus, GPa": 196, "supercell": "162 sites, at least 13.11 Å from their images", "formation energy, eV per atom": {"r²SCAN": -0.46, "PBEsol": -0.58, "RPBE": -0.44, "optB86b-vdW": -0.45}, "r²SCAN mean Bader charges, e": {"Ta": 0.94, "Si": -0.47}, "r²SCAN chemical potentials, in eV from the pure elements'": {"Ta-rich": {"Ta": 0.0, "Si": -0.69}, "Si-rich": {"Ta": -1.38, "Si": 0.0}}}, "values": {"migration barrier, eV": {"r²SCAN": 2.1, "PBEsol": 2.0, "RPBE": 2.02, "optB86b-vdW": 2.04}, "solution energy, eV": {"r²SCAN": 2.75, "PBEsol": 2.85, "RPBE": 2.54, "optB86b-vdW": 2.65}, "highest saddle over the guest's own element, eV": {"r²SCAN": 4.86, "PBEsol": 4.85, "RPBE": 4.56, "optB86b-vdW": 4.69}, "directions": "That barrier is for travel along [1 0 0] or any equivalent.", "migration barrier in all three dimensions, eV": {"r²SCAN": 2.13, "PBEsol": 2.15, "RPBE": 2.15, "optB86b-vdW": 2.16}, "agreement": "r²SCAN, PBEsol, RPBE and optB86b-vdW put the migration barrier from 2.00 to 2.10 eV, a spread of 5% of r²SCAN's value."}, "rates": {"about": "Each is log₁₀ of a rate in s⁻¹, as ν exp(−E/kT) with that functional's energy. ν is 4.2 THz, the frequency in a sine-shaped well of the limiting hop's r²SCAN height, length and mass. That leaves out the entropy and the number of equivalent hops, which can add two or more decades, and an error of 0.1 eV is 0.75 decades at 400 °C.", "one interstitial's passages over the highest saddle": {"100 °C": {"r²SCAN": -15.8, "PBEsol": -14.4, "RPBE": -14.7, "optB86b-vdW": -14.9}, "400 °C": {"r²SCAN": -3.1, "PBEsol": -2.4, "RPBE": -2.5, "optB86b-vdW": -2.6}, "800 °C": {"r²SCAN": 2.7, "PBEsol": 3.2, "RPBE": 3.1, "optB86b-vdW": 3.1}}}, "the lowest form, in r²SCAN": {"form": "The guest lies off the sites, 1.79 Å from the nearest.", "guest's nearest atoms' distances, Å": {"Si": [2.19, 2.19, 2.19, 2.19], "Ta": [2.73, 2.73, 2.73, 2.73]}, "guest's Bader charge, e": -2.52, "guest's Bader volume, Å³": 19.3, "guest's moment, μB": 0.0, "relaxation volume, Å³": 21.6, "atoms around the guest (x y z from it, Å)": "Si -1.55 -0.82 -1.32; Si 1.55 0.82 -1.32; Si 1.55 -0.82 1.32; Si -1.55 0.82 1.32; Ta -1.28 2.15 -1.09; Ta 1.28 -2.15 -1.09; Ta 1.28 2.15 1.10; Ta -1.28 -2.15 1.10; Ta 0.00 0.00 -3.22; Ta 0.00 0.00 3.23"}, "the highest saddle, in r²SCAN": {"on a hop in which": "the guest moves 2.39 Å", "guest's nearest atoms' distances, Å": {"Si": [2.19, 2.29, 2.49, 2.61, 2.8], "Ta": [2.55, 2.65]}, "guest's moment, μB": 0.0, "relaxation volume, Å³": 19.8, "atoms around the guest (x y z from it, Å)": "Si 1.45 -0.91 1.36; Si -1.07 0.49 -1.97; Si 0.32 2.43 0.44; Ta -2.19 1.24 0.44; Si -1.98 -1.65 0.39; Ta 1.60 -1.00 -1.87; Si 1.42 1.71 -1.71; Ta -0.85 -0.92 2.65; Ta 2.72 1.12 0.44; Si -0.89 -2.31 -1.78; Ta 0.37 -3.03 0.41; Si -0.84 1.79 2.60; Si 1.45 0.72 2.87"}, "path": {"about": "Energies here are r²SCAN's with the quicker settings, over form A, which is the lowest with the final ones. These hops can be repeated without end, and each round advances the guest by 4.78 Å along [1 0 0] on average.", "forms": {"A": {"energy, eV": 0.0, "form": "The guest lies off the sites, 1.79 Å from the nearest."}, "B": {"energy, eV": 0.92, "form": "The guest lies off the sites, 1.7 Å from the nearest."}}, "hops": [{"from": "A", "to": "B", "in which": "the guest moves 2.39 Å", "top, eV": 2.09}, {"from": "B", "to": "A", "in which": "the guest moves 2.39 Å", "top, eV": 2.09}]}, "run_times": ["r²SCAN relaxation of the perfect supercell, in our DFT code (162 atoms): 145 s on 16 vCPUs (AMD EPYC).", "r²SCAN single points at the full cutoff, on the fine mesh with a search for lower electronic states, and on the coarse mesh, in our DFT code, 4 runs (162 to 163 atoms): 478 to 579 s each on 32 vCPUs (AMD EPYC).", "single points in PBEsol, RPBE, optB86b-vdW, in our DFT code, 2 runs (162 to 163 atoms): 154 to 552 s each on 8 vCPUs (AMD EPYC).", "relaxations of a reference crystal or molecule in each functional, in our DFT code, 8 runs (1 to 9 atoms): 5 to 46 s each on 8 vCPUs (AMD EPYC).", "a search for forms and paths with the learned potential PET-OMat-S 1.0, which only proposes structures (163 atoms): 507 s on 8 vCPUs (Intel Xeon).", "a stretch of the search for the lowest path, which is many r²SCAN relaxations and elastic bands, in our DFT code, 2 runs (163 atoms): 44 to 3,136 s each on 16 vCPUs (AMD EPYC)."]}